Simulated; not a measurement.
{"material": "F-43m AgI(110) on Pnma LaInO₃(100)", "family": "junctions of semiconductors and insulators", "design": {"substrate": "LaInO3", "film": "AgI", "fit": 1}, "method": "One abrupt interface between two stoichiometric slabs in vacuum, at 0 K, with the film strained to the substrate. Indices are on the axes of each space group's standard setting. Each crystal was relaxed beforehand in r²SCAN+rVV10 in VASP. The learned potential PET-MAD ranked its faces and endings, and with D3 chose the arrangement, and but for magnetic metals and some other magnets set the film's thinning and inner displacements and each slab's far face, which DFT holds as they are. r²SCAN+rVV10 in our DFT code (PAW, 480 eV, dipole correction) relaxed up to 6 Å on each side of the interface, and the same atoms of each slab alone, for up to three pairs of endings. The values are those of the pair with the highest work of separation less the cost of its two cuts, which is the potential's less what the bare slabs gain in DFT. Band edges are those of the unstrained bulk crystals in HSE06, plus any spin–orbit shift from r²SCAN in VASP, lined up by the atoms' potentials in each slab's middle, and followed to the interface along any field there.", "check_against_measurements": {"summary": "The valence offsets were compared with published measurements on 103 pairs, whatever face was measured, and the conduction offsets on 40, many of them derived from measured gaps. They were 0.91 and 0.93 eV off (root mean square). Half of the valence offsets were within 0.38 eV, but 19 missed by over 1 eV, and the worst by 3.9 eV. Sorted afterwards, those with a face that is said to be made neutral by a partly filled plane, or with a warning of a field, did no better than predicting no change, and those with a gap of over 6 eV were about 1.2 eV off. The work and the dipole are unchecked. About a fifth of the library was added after this comparison: most of its magnets, ordered alloys and semimetals, every crystal of over 24 atoms, and those with Pr, Nd or a noble gas.", "properties": {"valence offset": {"bar": "missed, with a mean error in a change of 0.92 eV, against a bar of 0.35 and 1.76 for predicting no change", "least_change_taken_as_resolved": "0.95 eV"}, "conduction offset": {"bar": "missed, with a mean error in a change of 0.70 eV, against a bar of 0.35 and 1.42 for predicting no change", "least_change_taken_as_resolved": "0.95 eV"}}}, "known_limit": "Our DFT code often warns that a k-mesh, which is shifted off Γ, lacks the crystal's symmetry. For 107 bulk crystals with that warning, the HSE06 gaps were within 0.1 eV of VASP's. Its effect on the slabs is untested.", "warnings": ["Nothing tests how far the two crystals would react in time, or whether this interface could be grown. Other faces, endings or oxygen contents can give very different values."], "caution": "Some of these results are doubtful; see the notes after them.", "substrate": {"formula": "LaInO3", "space_group": "Pnma", "lattice_lengths_A": [5.941, 8.227, 5.723], "face": "(100)", "cells_in_the_ending": 1, "outer_planes_before_relaxing": "O₂, LaO at 0.9 Å, In₂O at 1.3 Å, La at 1.5 Å", "on_the_relaxed_bare_face": "each element's outermost atom lies at a depth of 0.0 Å for O, 0.7 Å for La and 0.9 Å for In", "hse06_gap_eV": 4.35, "r2scan_rvv10_gap_without_spin_orbit_coupling_eV": 3.51, "spin_orbit_coupling_included": true, "bare_ionisation_energy_eV": 6.87, "bare_electron_affinity_eV": 2.52}, "film": {"formula": "AgI", "space_group": "F-43m", "lattice_lengths_A": [6.512, 6.512, 6.512], "face": "(110)", "cells_in_the_ending": 1, "outer_planes_before_relaxing": "AgI, AgI at 2.3 Å", "on_the_relaxed_bare_face": "each element's outermost atom lies at a depth of 0.0 Å for I and 1.3 Å for Ag", "note": "The lattice lengths are the unstrained crystal's, and the bare levels the strained film's.", "hse06_gap_eV": 2.28, "r2scan_rvv10_gap_without_spin_orbit_coupling_eV": 1.75, "spin_orbit_coupling_included": true, "bare_ionisation_energy_eV": 6.26, "bare_electron_affinity_eV": 3.98}, "fit": "3 cells of AgI(110) on 2 of LaInO₃(100), with [1-1-2] along [010], in 94.2 Å² and 188 atoms; the film is strained by +3.1% and +1.5% in the plane and −3.1% along its normal", "values": {"valence_offset_eV": 1.43, "conduction_offset_eV": -0.65, "work_of_separation_J_per_m2": 0.53, "shortest_distance_across_A": 2.09, "interface_dipole_eV": 0.82, "alignment": "straddling (type I), with the lower conduction edge in AgI and the higher valence edge in AgI"}, "standard_errors": {}, "definitions": {"valence_offset_eV": "The film's valence edge less the substrate's.", "conduction_offset_eV": "The film's conduction edge less the substrate's.", "work_of_separation_J_per_m2": "The energy to part the interface into two relaxed slabs, with the film still strained.", "shortest_distance_across_A": "The shortest distance between an atom of the substrate and one of the film.", "interface_dipole_eV": "How far joining raises the film's levels against the substrate's, from where a common vacuum level puts them."}, "search": ["the learned potential PET-MAD, with D3's dispersion, relaxed 32 placings, and has a work of separation of 0.54 J/m² for this one", "LaInO₃ ends, before relaxing and in one cell of its face, in O₂, LaO at 0.9 Å, In₂O at 1.3 Å, La at 1.5 Å", "AgI ends, before relaxing and in one cell of its face, in AgI, AgI at 2.3 Å"], "other_endings": [], "bonding": "shortest distance across 2.09 Å (Ag–O, the film's atom first); contacts within 1.17 times their covalent radii and 0.7 Å of both atoms' shortest: Ag–O 3.2 per nm² at 2.09–2.26 Å, I–In 1.1 per nm² at 3.20 Å, I–La 3.2 per nm² at 3.39–3.58 Å", "structure": {"cell_A": [[0.0, 8.227, 0.0], [-11.447, 0.0, 0.0], [0.0, 0.0, 50.4]], "symbols": "O O La O In In O La O O O O La O In In O La O O O O La O In In O La O O O O La O In In O La O O O O La O In In O La O O O O La O In In O La O O O O La O In In O La O O O O La O In In O La O O O O La O In In O La O O O O La O In In O La O O O O La O In In O La O O O O La O In In O La O O O O La O In In O La O O O O La O In In O La O O Ag I Ag I Ag I Ag I Ag I Ag I Ag I Ag I Ag I Ag I Ag I Ag I Ag I Ag I Ag I Ag I Ag I Ag I Ag I Ag I Ag I Ag I Ag I Ag I", "substrate_atoms": 140, "positions_from_the_learned_potential_A": [[-1.95, 3.97, 6.61], [-1.94, 0.14, 6.61], [-2.71, 6.17, 7.27], [-5.07, 2.06, 7.2], [-5.81, 0.11, 7.55], [-5.81, 4.0, 7.55], [-0.41, 6.17, 7.64], [-2.79, 2.06, 7.67], [-4.03, 4.6, 8.61], [-4.03, 7.74, 8.61], [-1.07, 3.68, 9.4], [-1.06, 0.43, 9.4], [-5.6, 6.17, 10.09], [-3.51, 2.06, 10.13], [-2.88, 0.02, 10.43], [-2.88, 4.09, 10.43], [-2.26, 6.17, 10.6], [-0.09, 2.06, 10.81], [-4.6, 4.61, 11.63], [-4.6, 7.73, 11.63], [-1.74, 3.62, 12.25], [-1.74, 0.5, 12.25], [-2.95, 6.17, 13.11], [-5.07, 2.06, 13.15], [-5.72, 0.0, 13.42], [-5.72, 4.11, 13.42], [-0.65, 6.17, 13.69], [-2.77, 2.06, 13.74], [-3.98, 4.61, 14.6], [-3.98, 7.73, 14.6], [-1.12, 3.62, 15.22], [-1.12, 0.5, 15.22], [-5.63, 6.17, 16.08], [-3.52, 2.06, 16.12], [-2.86, 0.0, 16.39], [-2.86, 4.11, 16.39], [-2.21, 6.17, 16.66], [-0.09, 2.06, 16.71], [-4.6, 4.61, 17.57], [-4.6, 7.73, 17.57], [-1.74, 3.62, 18.19], [-1.74, 0.5, 18.19], [-2.95, 6.17, 19.05], [-5.07, 2.06, 19.09], [-5.72, 0.0, 19.36], [-5.72, 4.11, 19.36], [-0.65, 6.17, 19.64], [-2.77, 2.06, 19.68], [-3.98, 4.61, 20.54], [-3.98, 7.73, 20.54], [-1.14, 3.66, 21.15], [-1.15, 0.48, 21.15], [-5.63, 6.18, 21.98], [-3.46, 2.06, 22.14], [-2.86, 8.21, 22.39], [-2.86, 4.13, 22.37], [-2.26, 6.17, 22.71], [-0.11, 2.07, 22.63], [-4.72, 4.48, 23.35], [-4.72, 7.86, 23.39], [-1.7, 3.62, 24.21], [-1.71, 0.54, 24.19], [-2.87, 6.12, 25.23], [-5.37, 2.05, 25.1], [-5.71, 8.12, 25.28], [-5.7, 4.21, 25.2], [-0.56, 6.15, 25.48], [-3.05, 2.1, 25.59], [-3.87, 4.25, 26.15], [-3.83, 8.07, 26.19], [-7.67, 3.97, 6.61], [-7.67, 0.14, 6.61], [-8.44, 6.17, 7.27], [-10.79, 2.06, 7.2], [-0.09, 0.11, 7.55], [-0.09, 4.0, 7.55], [-6.13, 6.17, 7.64], [-8.52, 2.06, 7.67], [-9.75, 4.6, 8.61], [-9.75, 7.74, 8.61], [-6.79, 3.68, 9.4], [-6.79, 0.43, 9.4], [-11.32, 6.17, 10.09], [-9.23, 2.06, 10.13], [-8.61, 0.02, 10.43], [-8.61, 4.09, 10.43], [-7.98, 6.17, 10.6], [-5.81, 2.06, 10.81], [-10.33, 4.61, 11.63], [-10.33, 7.73, 11.63], [-7.46, 3.62, 12.25], [-7.46, 0.5, 12.25], [-8.67, 6.17, 13.11], [-10.79, 2.06, 13.15], [0.0, 0.0, 13.42], [0.0, 4.11, 13.42], [-6.38, 6.17, 13.69], [-8.5, 2.06, 13.74], [-9.71, 4.61, 14.6], [-9.71, 7.73, 14.6], [-6.84, 3.62, 15.22], [-6.84, 0.5, 15.22], [-11.36, 6.17, 16.08], [-9.24, 2.06, 16.12], [-8.59, 0.0, 16.39], [-8.59, 4.11, 16.39], [-7.93, 6.17, 16.66], [-5.81, 2.06, 16.71], [-10.33, 4.61, 17.57], [-10.33, 7.73, 17.57], [-7.46, 3.62, 18.19], [-7.46, 0.5, 18.19], [-8.67, 6.17, 19.05], [-10.79, 2.06, 19.09], [0.0, 0.0, 19.36], [0.0, 4.11, 19.36], [-6.38, 6.17, 19.64], [-8.5, 2.06, 19.68], [-9.71, 4.61, 20.54], [-9.71, 7.73, 20.54], [-6.87, 3.59, 21.13], [-6.86, 0.5, 21.14], [-11.4, 6.15, 22.0], [-9.22, 2.06, 22.07], [-8.58, 8.22, 22.32], [-8.57, 4.11, 22.33], [-7.93, 6.17, 22.59], [-5.82, 2.04, 22.67], [-10.33, 4.61, 23.45], [-10.36, 7.74, 23.4], [-7.5, 3.63, 24.18], [-7.53, 0.43, 24.2], [-8.69, 6.18, 24.95], [-10.76, 2.06, 24.88], [-11.4, 8.18, 25.2], [-11.35, 4.15, 25.28], [-6.43, 6.16, 25.51], [-8.6, 2.03, 25.63], [-9.48, 4.33, 26.3], [-9.61, 7.99, 26.24], [-1.46, 1.41, 42.46], [-11.41, 7.63, 43.79], [-0.35, 5.78, 41.76], [-10.9, 3.17, 41.5], [-0.63, 1.69, 39.35], [-11.1, 7.26, 39.35], [-0.63, 5.8, 37.12], [-11.1, 3.15, 37.12], [-0.63, 1.69, 34.89], [-11.1, 7.26, 34.89], [-0.63, 5.8, 32.66], [-11.1, 3.15, 32.66], [-0.86, 1.65, 30.63], [-10.73, 7.48, 30.8], [-10.09, 7.5, 28.23], [-0.56, 2.25, 27.84], [-5.27, 4.15, 42.46], [-3.78, 2.15, 43.79], [-4.17, 0.3, 41.76], [-3.27, 5.91, 41.5], [-4.45, 4.43, 39.35], [-3.47, 1.78, 39.35], [-4.45, 0.32, 37.12], [-3.47, 5.89, 37.12], [-4.45, 4.43, 34.89], [-3.47, 1.78, 34.89], [-4.45, 0.32, 32.66], [-3.47, 5.89, 32.66], [-4.26, 4.68, 30.1], [-3.64, 1.88, 30.46], [-3.86, 8.2, 28.45], [-2.23, 5.94, 28.69], [-9.09, 6.89, 42.46], [-7.6, 4.89, 43.79], [-7.98, 3.04, 41.76], [-7.09, 0.43, 41.5], [-8.26, 7.18, 39.35], [-7.28, 4.52, 39.35], [-8.26, 3.06, 37.12], [-7.28, 0.41, 37.12], [-8.26, 7.18, 34.89], [-7.28, 4.52, 34.89], [-8.26, 3.06, 32.66], [-7.28, 0.41, 32.66], [-7.91, 7.32, 30.13], [-7.16, 4.58, 30.35], [-8.79, 4.76, 28.24], [-6.81, 0.81, 28.2]], "relaxed_positions_A": [[-1.95, 3.97, 6.61], [-1.94, 0.14, 6.61], [-2.71, 6.17, 7.27], [-5.07, 2.06, 7.2], [-5.81, 0.11, 7.55], [-5.81, 4.0, 7.55], [-0.41, 6.17, 7.64], [-2.79, 2.06, 7.67], [-4.03, 4.6, 8.61], [-4.03, 7.74, 8.61], [-1.07, 3.68, 9.4], [-1.06, 0.43, 9.4], [-5.6, 6.17, 10.09], [-3.51, 2.06, 10.13], [-2.88, 0.02, 10.43], [-2.88, 4.09, 10.43], [-2.26, 6.17, 10.6], [-0.09, 2.06, 10.81], [-4.6, 4.61, 11.63], [-4.6, 7.73, 11.63], [-1.74, 3.62, 12.25], [-1.74, 0.5, 12.25], [-2.95, 6.17, 13.11], [-5.07, 2.06, 13.15], [-5.72, 0.0, 13.42], [-5.72, 4.11, 13.42], [-0.65, 6.17, 13.69], [-2.77, 2.06, 13.74], [-3.98, 4.61, 14.6], [-3.98, 7.73, 14.6], [-1.12, 3.62, 15.22], [-1.12, 0.5, 15.22], [-5.63, 6.17, 16.08], [-3.52, 2.06, 16.12], [-2.86, 0.0, 16.39], [-2.86, 4.11, 16.39], [-2.21, 6.17, 16.66], [-0.09, 2.06, 16.71], [-4.6, 4.61, 17.57], [-4.6, 7.73, 17.57], [-1.74, 3.62, 18.19], [-1.74, 0.5, 18.19], [-2.95, 6.17, 19.05], [-5.07, 2.06, 19.09], [-5.72, 0.0, 19.36], [-5.72, 4.11, 19.36], [-0.65, 6.17, 19.64], [-2.77, 2.06, 19.68], [-3.98, 4.61, 20.54], [-3.98, 7.73, 20.54], [-1.14, 3.66, 21.16], [-1.15, 0.47, 21.15], [-5.62, 6.18, 21.98], [-3.46, 2.06, 22.17], [-2.86, 8.21, 22.38], [-2.86, 4.14, 22.37], [-2.25, 6.17, 22.72], [-0.1, 2.06, 22.62], [-4.71, 4.48, 23.35], [-4.69, 7.84, 23.43], [-1.68, 3.63, 24.2], [-1.69, 0.54, 24.18], [-2.87, 6.14, 25.21], [-5.39, 2.06, 25.11], [-5.7, 8.13, 25.3], [-5.69, 4.22, 25.21], [-0.56, 6.16, 25.52], [-3.04, 2.1, 25.53], [-3.85, 4.26, 26.14], [-3.8, 8.09, 26.21], [-7.67, 3.97, 6.61], [-7.67, 0.14, 6.61], [-8.44, 6.17, 7.27], [-10.79, 2.06, 7.2], [-0.09, 0.11, 7.55], [-0.09, 4.0, 7.55], [-6.13, 6.17, 7.64], [-8.52, 2.06, 7.67], [-9.75, 4.6, 8.61], [-9.75, 7.74, 8.61], [-6.79, 3.68, 9.4], [-6.79, 0.43, 9.4], [-11.32, 6.17, 10.09], [-9.23, 2.06, 10.13], [-8.61, 0.02, 10.43], [-8.61, 4.09, 10.43], [-7.98, 6.17, 10.6], [-5.81, 2.06, 10.81], [-10.33, 4.61, 11.63], [-10.33, 7.73, 11.63], [-7.46, 3.62, 12.25], [-7.46, 0.5, 12.25], [-8.67, 6.17, 13.11], [-10.79, 2.06, 13.15], [0.0, 0.0, 13.42], [0.0, 4.11, 13.42], [-6.38, 6.17, 13.69], [-8.5, 2.06, 13.74], [-9.71, 4.61, 14.6], [-9.71, 7.73, 14.6], [-6.84, 3.62, 15.22], [-6.84, 0.5, 15.22], [-11.36, 6.17, 16.08], [-9.24, 2.06, 16.12], [-8.59, 0.0, 16.39], [-8.59, 4.11, 16.39], [-7.93, 6.17, 16.66], [-5.81, 2.06, 16.71], [-10.33, 4.61, 17.57], [-10.33, 7.73, 17.57], [-7.46, 3.62, 18.19], [-7.46, 0.5, 18.19], [-8.67, 6.17, 19.05], [-10.79, 2.06, 19.09], [0.0, 0.0, 19.36], [0.0, 4.11, 19.36], [-6.38, 6.17, 19.64], [-8.5, 2.06, 19.68], [-9.71, 4.61, 20.54], [-9.71, 7.73, 20.54], [-6.87, 3.6, 21.13], [-6.85, 0.5, 21.14], [-11.39, 6.16, 22.0], [-9.2, 2.06, 22.1], [-8.58, 8.22, 22.32], [-8.57, 4.12, 22.33], [-7.92, 6.17, 22.59], [-5.82, 2.05, 22.66], [-10.31, 4.63, 23.47], [-10.35, 7.74, 23.41], [-7.49, 3.64, 24.18], [-7.51, 0.43, 24.19], [-8.68, 6.18, 24.95], [-10.76, 2.07, 24.88], [-11.4, 8.19, 25.2], [-11.35, 4.15, 25.29], [-6.42, 6.16, 25.55], [-8.59, 2.03, 25.57], [-9.47, 4.32, 26.3], [-9.59, 7.98, 26.25], [-1.49, 1.4, 42.44], [-11.45, 7.63, 43.78], [-0.39, 5.78, 41.74], [-10.94, 3.16, 41.48], [-0.67, 1.68, 39.33], [-11.13, 7.26, 39.33], [-0.67, 5.8, 37.1], [-11.13, 3.14, 37.1], [-0.67, 1.68, 34.87], [-11.13, 7.26, 34.87], [-0.67, 5.8, 32.64], [-11.13, 3.14, 32.64], [-0.9, 1.59, 30.62], [-10.72, 7.47, 30.81], [-10.09, 7.46, 28.23], [-0.56, 2.16, 27.84], [-5.31, 4.14, 42.44], [-3.82, 2.14, 43.78], [-4.2, 0.29, 41.74], [-3.31, 5.9, 41.48], [-4.48, 4.43, 39.33], [-3.5, 1.77, 39.33], [-4.48, 0.31, 37.1], [-3.5, 5.89, 37.1], [-4.48, 4.43, 34.87], [-3.5, 1.77, 34.87], [-4.48, 0.31, 32.64], [-3.5, 5.89, 32.64], [-4.33, 4.71, 29.99], [-3.67, 1.9, 30.49], [-3.72, 8.21, 28.46], [-2.21, 5.87, 28.73], [-9.12, 6.88, 42.44], [-7.64, 4.89, 43.78], [-8.02, 3.03, 41.74], [-7.12, 0.42, 41.48], [-8.3, 7.17, 39.33], [-7.32, 4.51, 39.33], [-8.3, 3.06, 37.1], [-7.32, 0.4, 37.1], [-8.3, 7.17, 34.87], [-7.32, 4.51, 34.87], [-8.3, 3.06, 32.64], [-7.32, 0.4, 32.64], [-7.88, 7.33, 30.09], [-7.19, 4.59, 30.36], [-8.8, 4.75, 28.24], [-6.78, 0.8, 28.18]], "largest_force_eV_per_A": 0.047}, "notes_on_the_results": {"warnings": ["The joined cell has rearranged, moving an atom of Ag in AgI by 2.6 Å, and another search could end elsewhere.", "The crystals have begun to react or mix, and the values include that. These atoms have lost at least half of their shortest bonds to their own crystal, and are bonded to the other: 1 Ag of AgI (from I to O).", "Alone, the slab of AgI has rearranged, moving an atom of Ag by 1.6 Å. Its bare levels are that slab's, and the work is measured against it."]}, "run_times": ["structure search with the learned potential PET-MAD and D3 (188 atoms): 412 s on 16 vCPUs (AMD EPYC).", "r²SCAN+rVV10 potentials and edges of a bulk crystal in our DFT code, 2 runs (2 to 20 atoms): 6 to 13 s each on 16 vCPUs (AMD EPYC).", "HSE06 band edges of a bulk crystal in our DFT code (20 atoms): 16 s on 60 vCPUs (AMD EPYC).", "HSE06 band edges of a bulk crystal in our DFT code (2 atoms): 8 s on 16 vCPUs (AMD EPYC).", "r²SCAN+rVV10 relaxation of a slab in our DFT code, 3 runs (48 to 188 atoms): 34 to 997 s each on 16 vCPUs (AMD EPYC, Intel Xeon).", "r²SCAN+rVV10 single point of a slab in our DFT code, 3 runs (48 to 188 atoms): 42 to 473 s each on 16 vCPUs (AMD EPYC)."]}